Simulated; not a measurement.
{"formula": "MgPtTeO6", "space_group": "P4_2nm", "property": "Bader charges", "method": {"name": "r²SCAN, with Bader's analysis of the density", "program": "our DFT code", "known_error": "In our tests on over 100 crystals, our DFT code's and VASP's mean charges of an element differed by 0.01 e in the median, and by about 0.3 e at most, in perchlorates, where our DFT code's match a calculation with all the electrons."}, "notes": ["A Bader charge is not an oxidation state: in a salt it's usually smaller, and in an alloy it also counts how the atoms share the space.", "Our own script averages the atoms' charges, and gives any maximum of the density on a bond between two like atoms of a non-metal or metalloid to those atoms.", "The values leave out spin–orbit coupling."], "caution": "The crystal's structure or ground state is in some doubt; see the notes after the results.", "structure": {"cell": {"a": 4.604, "c": 9.237}, "sites": [["Mg", "2a", 0, 0, 0], ["Pt", "2a", 0, 0, 0.3313], ["Te", "2a", 0, 0, 0.6673], ["O", "4c", 0.1887, 0.1887, 0.5034], ["O", "4c", 0.1921, 0.1921, 0.8272], ["O", "4c", 0.201, 0.201, 0.165]], "relaxed_in": "r²SCAN", "starting_structure": "a guess, made by putting other elements into another crystal's structure, and relaxing or resizing it with learned potentials"}, "values": {"mean_charges_e": {"Mg": 1.77, "Pt": 1.73, "Te": 3.4, "O": -1.15}, "mean_basin_volumes_Å3": {"Mg": 4.4, "Pt": 12.4, "Te": 8.8, "O": 12.0}}, "ground_state": {"method": "r²SCAN", "program": "our DFT code", "energy_above_hull_meV_per_atom": 0, "magnetic_order": "none"}, "notes_on_the_results": {"notes": ["The remaining notes are on the crystal's structure and ground state.", "In our tests on compounds of Rh, Ir, Pd, Pt or Au with oxygen or a halogen, so narrow a gap in r²SCAN was typically 45 to 65% narrower than HSE06's, which may itself be too wide."]}, "run_times": {"this_property": ["Our DFT code, r²SCAN single point with Bader charges (18 atoms, 192 k-points): 33 s on 4 vCPUs (AMD EPYC)."]}}